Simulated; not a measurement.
{"material": "F-43m GaAs(110) on R-3c AlF₃(10-14)", "family": "junctions of semiconductors and insulators", "design": {"substrate": "AlF3", "film": "GaAs", "fit": 1}, "method": "One abrupt interface between two stoichiometric slabs in vacuum, at 0 K, with the film strained to the substrate. Indices are on the axes of each space group's standard setting. Each crystal was relaxed beforehand in r²SCAN+rVV10 in VASP. The learned potential PET-MAD ranked its faces and endings, and with D3 chose the arrangement, and but for magnetic metals and some other magnets set the film's thinning and inner displacements and each slab's far face, which DFT holds as they are. r²SCAN+rVV10 in our DFT code (PAW, 480 eV, dipole correction) relaxed up to 6 Å on each side of the interface, and the same atoms of each slab alone, for up to three pairs of endings. The values are those of the pair with the highest work of separation less the cost of its two cuts, which is the potential's less what the bare slabs gain in DFT. Band edges are those of the unstrained bulk crystals in HSE06, plus any spin–orbit shift from r²SCAN in VASP, lined up by the atoms' potentials in each slab's middle, and followed to the interface along any field there.", "check_against_measurements": {"summary": "The valence offsets were compared with published measurements on 103 pairs, whatever face was measured, and the conduction offsets on 40, many of them derived from measured gaps. They were 0.91 and 0.93 eV off (root mean square). Half of the valence offsets were within 0.38 eV, but 19 missed by over 1 eV, and the worst by 3.9 eV. Sorted afterwards, those with a face that is said to be made neutral by a partly filled plane, or with a warning of a field, did no better than predicting no change, and those with a gap of over 6 eV were about 1.2 eV off. The work and the dipole are unchecked. About a fifth of the library was added after this comparison: most of its magnets, ordered alloys and semimetals, every crystal of over 24 atoms, and those with Pr, Nd or a noble gas.", "properties": {"valence offset": {"bar": "missed, with a mean error in a change of 0.92 eV, against a bar of 0.35 and 1.76 for predicting no change", "least_change_taken_as_resolved": "0.95 eV"}, "conduction offset": {"bar": "missed, with a mean error in a change of 0.70 eV, against a bar of 0.35 and 1.42 for predicting no change", "least_change_taken_as_resolved": "0.95 eV"}}}, "known_limit": "Our DFT code often warns that a k-mesh, which is shifted off Γ, lacks the crystal's symmetry. For 107 bulk crystals with that warning, the HSE06 gaps were within 0.1 eV of VASP's. Its effect on the slabs is untested.", "warnings": ["Nothing tests how far the two crystals would react in time, or whether this interface could be grown. Other faces, endings or oxygen contents can give very different values."], "caution": "Some of these results are doubtful; see the notes after them.", "substrate": {"formula": "AlF3", "space_group": "R-3c", "lattice_lengths_A": [4.795, 4.795, 12.48], "face": "(10-14)", "cells_in_the_ending": 1, "outer_planes_before_relaxing": "F₂, Al₂F₂ at 1.0 Å, F₂ at 2.0 Å, F₂ at 2.5 Å", "on_the_relaxed_bare_face": "each element's outermost atom lies at a depth of 0.0 Å for F and 1.4 Å for Al", "hse06_gap_eV": 10.75, "r2scan_rvv10_gap_without_spin_orbit_coupling_eV": 9.22, "spin_orbit_coupling_included": false, "bare_ionisation_energy_eV": 14.01, "bare_electron_affinity_eV": 3.27}, "film": {"formula": "GaAs", "space_group": "F-43m", "lattice_lengths_A": [5.65, 5.65, 5.65], "face": "(110)", "cells_in_the_ending": 1, "outer_planes_before_relaxing": "GaAs, GaAs at 2.0 Å", "on_the_relaxed_bare_face": "each element's outermost atom lies at a depth of 0.0 Å for As and 0.7 Å for Ga", "note": "The lattice lengths are the unstrained crystal's, and the bare levels the strained film's.", "hse06_gap_eV": 1.31, "r2scan_rvv10_gap_without_spin_orbit_coupling_eV": 1.02, "spin_orbit_coupling_included": true, "bare_ionisation_energy_eV": 5.15, "bare_electron_affinity_eV": 3.84}, "fit": "3 cells of GaAs(110) on 2 of AlF₃(10-14), with [1-1-2] along [20-2-1], in 66.4 Å² and 200 atoms; the film is strained by +0.1% and −2.0% in the plane and +0.6% along its normal", "values": {"valence_offset_eV": 7.3, "conduction_offset_eV": -2.14, "work_of_separation_J_per_m2": 0.57, "shortest_distance_across_A": 2.06, "interface_dipole_eV": -1.57, "alignment": "straddling (type I), with the lower conduction edge in GaAs and the higher valence edge in GaAs"}, "standard_errors": {}, "definitions": {"valence_offset_eV": "The film's valence edge less the substrate's.", "conduction_offset_eV": "The film's conduction edge less the substrate's.", "work_of_separation_J_per_m2": "The energy to part the interface into two relaxed slabs, with the film still strained.", "shortest_distance_across_A": "The shortest distance between an atom of the substrate and one of the film.", "interface_dipole_eV": "How far joining raises the film's levels against the substrate's, from where a common vacuum level puts them."}, "search": ["the learned potential PET-MAD, with D3's dispersion, relaxed 64 placings of 3 pairs of endings, and has a work of separation of 0.54 J/m² for this one", "AlF₃ ends, before relaxing and in one cell of its face, in F₂, Al₂F₂ at 1.0 Å, F₂ at 2.0 Å, F₂ at 2.5 Å", "GaAs ends, before relaxing and in one cell of its face, in GaAs, GaAs at 2.0 Å"], "other_endings": ["in the same DFT with AlF₃ ending in F, F at 0.5 Å, Al₂F₂ at 1.5 Å, F₂ at 2.5 Å (the cut goes through a plane of F₂, and leaves it partly filled, with F), which ranks 0.03 J/m² behind: valence offset +7.19 eV, conduction offset −2.25 eV, dipole −1.67 eV and work of separation 0.55 J/m², with a bare ionisation energy of 14.01 eV for AlF₃ and Ga–F nearest across (its joined cell's furthest atom, of F, moved 2.89 Å; less sure, for a rearranged joined cell and a rearranged bare slab)", "in the same DFT with AlF₃ ending in F₂, Al₂F₂ at 1.5 Å, F₂ at 2.5 Å, F₂ at 3.0 Å, which ranks 0.22 J/m² behind: valence offset +7.19 eV, conduction offset −2.25 eV, dipole −1.72 eV and work of separation 0.35 J/m², with a bare ionisation energy of 14.06 eV for AlF₃ and Ga–F nearest across (its joined cell's furthest atom, of F, moved 1.13 Å; less sure, for a rearranged bare slab)"], "bonding": "shortest distance across 2.06 Å (Ga–F, the film's atom first); contacts within 1.17 times their covalent radii and 0.7 Å of both atoms' shortest: Ga–F 1.5 per nm² at 2.06 Å, As–Al 3.0 per nm² at 2.66–2.78 Å", "structure": {"cell_A": [[0.0, 6.925, 0.0], [-9.59, 0.0, 0.0], [0.0, 0.0, 57.6]], "symbols": "F F Al Al F F F F F F Al Al F F F F F F Al Al F F F F F F Al Al F F F F F F Al Al F F F F F F Al Al F F F F F F Al Al F F F F F F Al Al F F F F F F Al Al F F F F F F Al Al F F F F F F Al Al F F F F F F Al Al F F F F F F Al Al F F F F F F Al Al F F F F F F Al Al F F F F F F Al Al F F F F Ga As Ga As Ga As Ga As Ga As Ga As Ga As Ga As Ga As Ga As Ga As Ga As Ga As Ga As Ga As Ga As Ga As Ga As Ga As Ga As Ga As Ga As Ga As Ga As Ga As Ga As Ga As Ga As Ga As Ga As Ga As Ga As Ga As Ga As Ga As Ga As", "substrate_atoms": 128, "positions_from_the_learned_potential_A": [[-1.68, 4.71, 6.79], [-3.16, 1.26, 6.82], [-2.44, 1.04, 8.28], [-2.36, 4.5, 8.28], [-1.9, 2.76, 8.38], [-2.89, 6.22, 8.38], [-3.87, 4.08, 9.14], [-0.92, 0.62, 9.14], [-3.39, 1.33, 9.75], [-1.4, 4.8, 9.74], [-9.57, 4.33, 10.71], [-0.02, 0.87, 10.71], [-4.29, 6.07, 10.73], [-0.5, 2.61, 10.73], [-1.47, 0.45, 11.68], [-3.32, 3.91, 11.68], [-0.93, 4.59, 12.22], [-3.86, 1.13, 12.23], [-2.4, 0.71, 13.2], [-2.4, 4.18, 13.2], [-1.91, 2.44, 13.2], [-2.88, 5.91, 13.2], [-3.84, 3.77, 14.2], [-0.96, 0.31, 14.2], [-3.35, 0.98, 14.7], [-1.44, 4.44, 14.7], [0.0, 4.03, 15.7], [-0.0, 0.57, 15.7], [-4.31, 5.76, 15.7], [-0.48, 2.3, 15.7], [-1.44, 0.16, 16.69], [-3.35, 3.63, 16.69], [-0.96, 4.3, 17.2], [-3.84, 0.83, 17.2], [-2.4, 0.43, 18.19], [-2.4, 3.89, 18.19], [-1.91, 2.16, 18.19], [-2.88, 5.62, 18.19], [-3.84, 3.48, 19.19], [-0.96, 0.02, 19.19], [-3.35, 0.69, 19.69], [-1.44, 4.15, 19.69], [0.0, 3.75, 20.69], [-0.0, 0.29, 20.69], [-4.31, 5.48, 20.69], [-0.48, 2.02, 20.69], [-1.48, 6.8, 21.63], [-3.33, 3.33, 21.65], [-0.93, 4.01, 22.23], [-3.86, 0.56, 22.22], [-2.38, 0.14, 23.14], [-2.41, 3.6, 23.15], [-1.91, 1.88, 23.21], [-2.9, 5.33, 23.16], [-3.87, 3.13, 24.1], [-0.88, 6.71, 24.04], [-3.33, 0.31, 24.71], [-1.53, 3.95, 24.72], [-0.07, 3.59, 25.59], [-4.77, 6.75, 25.57], [-4.28, 5.03, 25.7], [-0.46, 1.87, 25.64], [-1.54, 6.66, 26.44], [-3.29, 2.72, 26.57], [-6.47, 4.71, 6.79], [-7.95, 1.26, 6.82], [-7.24, 1.04, 8.28], [-7.15, 4.5, 8.28], [-6.69, 2.76, 8.38], [-7.68, 6.22, 8.38], [-8.67, 4.08, 9.14], [-5.72, 0.62, 9.14], [-8.19, 1.33, 9.75], [-6.2, 4.8, 9.74], [-4.77, 4.33, 10.71], [-4.82, 0.87, 10.71], [-9.09, 6.07, 10.73], [-5.3, 2.61, 10.73], [-6.27, 0.45, 11.68], [-8.12, 3.91, 11.68], [-5.73, 4.59, 12.22], [-8.66, 1.13, 12.23], [-7.19, 0.71, 13.2], [-7.19, 4.18, 13.2], [-6.71, 2.44, 13.2], [-7.68, 5.91, 13.2], [-8.63, 3.77, 14.2], [-5.75, 0.31, 14.2], [-8.15, 0.98, 14.7], [-6.24, 4.44, 14.7], [-4.8, 4.03, 15.7], [-4.8, 0.57, 15.7], [-9.11, 5.76, 15.7], [-5.28, 2.3, 15.7], [-6.24, 0.16, 16.69], [-8.15, 3.63, 16.69], [-5.75, 4.3, 17.2], [-8.63, 0.83, 17.2], [-7.19, 0.43, 18.19], [-7.19, 3.89, 18.19], [-6.71, 2.16, 18.19], [-7.68, 5.62, 18.19], [-8.63, 3.48, 19.19], [-5.75, 0.02, 19.19], [-8.15, 0.69, 19.69], [-6.24, 4.15, 19.69], [-4.8, 3.75, 20.69], [-4.8, 0.29, 20.69], [-9.11, 5.48, 20.69], [-5.28, 2.02, 20.69], [-6.24, 6.79, 21.71], [-8.15, 3.32, 21.73], [-5.72, 4.01, 22.23], [-8.66, 0.55, 22.22], [-7.23, 0.12, 23.19], [-7.15, 3.58, 23.21], [-6.69, 1.84, 23.22], [-7.7, 5.3, 23.22], [-8.56, 3.21, 24.27], [-5.81, 6.48, 24.21], [-8.12, 0.45, 24.76], [-6.22, 3.76, 24.8], [-4.7, 3.26, 25.68], [-0.1, 0.1, 25.65], [-9.1, 5.28, 25.6], [-5.28, 1.55, 25.57], [-5.54, 6.58, 27.1], [-9.42, 3.6, 27.29], [-3.45, 6.42, 50.13], [-2.55, 1.63, 50.81], [-3.2, 2.62, 48.64], [-2.43, 4.93, 48.53], [-3.21, 6.1, 46.52], [-2.44, 1.5, 46.56], [-3.21, 2.63, 44.53], [-2.43, 4.94, 44.53], [-3.21, 6.09, 42.52], [-2.43, 1.48, 42.52], [-3.21, 2.63, 40.51], [-2.43, 4.94, 40.51], [-3.21, 6.09, 38.5], [-2.43, 1.48, 38.5], [-3.21, 2.63, 36.49], [-2.43, 4.94, 36.49], [-3.21, 6.09, 34.49], [-2.43, 1.48, 34.49], [-3.19, 2.62, 32.46], [-2.43, 4.93, 32.53], [-3.2, 6.06, 30.52], [-2.43, 1.45, 30.45], [-3.44, 2.95, 28.81], [-2.59, 5.13, 28.43], [-6.65, 4.12, 50.13], [-5.75, 6.25, 50.81], [-6.4, 0.31, 48.64], [-5.62, 2.63, 48.53], [-6.41, 3.8, 46.52], [-5.64, 6.12, 46.56], [-6.4, 0.32, 44.53], [-5.62, 2.63, 44.53], [-6.4, 3.78, 42.52], [-5.62, 6.09, 42.52], [-6.4, 0.32, 40.51], [-5.62, 2.63, 40.51], [-6.4, 3.78, 38.5], [-5.62, 6.09, 38.5], [-6.4, 0.32, 36.49], [-5.62, 2.63, 36.49], [-6.4, 3.78, 34.49], [-5.62, 6.09, 34.49], [-6.44, 0.36, 32.5], [-5.62, 2.67, 32.45], [-6.43, 3.87, 30.42], [-5.61, 6.15, 30.54], [-6.47, 0.55, 28.71], [-5.79, 2.85, 28.3], [-0.25, 1.81, 50.13], [-8.94, 3.94, 50.81], [-0.0, 4.92, 48.64], [-8.82, 0.32, 48.53], [-0.02, 1.49, 46.52], [-8.84, 3.81, 46.56], [-0.01, 4.94, 44.53], [-8.82, 0.32, 44.53], [-0.01, 1.47, 42.52], [-8.82, 3.79, 42.52], [-0.01, 4.94, 40.51], [-8.82, 0.32, 40.51], [-0.01, 1.47, 38.5], [-8.82, 3.79, 38.5], [-0.01, 4.94, 36.49], [-8.82, 0.32, 36.49], [-0.01, 1.47, 34.49], [-8.82, 3.79, 34.49], [-0.01, 4.93, 32.5], [-8.86, 0.33, 32.43], [-0.01, 1.41, 30.29], [-8.83, 3.71, 30.54], [-0.24, 5.03, 28.81], [-8.8, 0.25, 28.23]], "relaxed_positions_A": [[-1.68, 4.71, 6.79], [-3.16, 1.26, 6.82], [-2.44, 1.04, 8.28], [-2.36, 4.5, 8.28], [-1.9, 2.76, 8.38], [-2.89, 6.22, 8.38], [-3.87, 4.08, 9.14], [-0.92, 0.62, 9.14], [-3.39, 1.33, 9.75], [-1.4, 4.8, 9.74], [-9.57, 4.33, 10.71], [-0.02, 0.87, 10.71], [-4.29, 6.07, 10.73], [-0.5, 2.61, 10.73], [-1.47, 0.45, 11.68], [-3.32, 3.91, 11.68], [-0.93, 4.59, 12.22], [-3.86, 1.13, 12.23], [-2.4, 0.71, 13.2], [-2.4, 4.18, 13.2], [-1.91, 2.44, 13.2], [-2.88, 5.91, 13.2], [-3.84, 3.77, 14.2], [-0.96, 0.31, 14.2], [-3.35, 0.98, 14.7], [-1.44, 4.44, 14.7], [0.0, 4.03, 15.7], [0.0, 0.57, 15.7], [-4.31, 5.76, 15.7], [-0.48, 2.3, 15.7], [-1.44, 0.16, 16.69], [-3.35, 3.63, 16.69], [-0.96, 4.3, 17.2], [-3.84, 0.83, 17.2], [-2.4, 0.43, 18.19], [-2.4, 3.89, 18.19], [-1.91, 2.16, 18.19], [-2.88, 5.62, 18.19], [-3.84, 3.48, 19.19], [-0.96, 0.02, 19.19], [-3.35, 0.69, 19.69], [-1.44, 4.15, 19.69], [0.0, 3.75, 20.69], [0.0, 0.29, 20.69], [-4.31, 5.48, 20.69], [-0.48, 2.02, 20.69], [-1.47, 6.8, 21.62], [-3.33, 3.33, 21.64], [-0.95, 4.01, 22.2], [-3.84, 0.56, 22.19], [-2.37, 0.14, 23.15], [-2.42, 3.61, 23.15], [-1.92, 1.89, 23.18], [-2.89, 5.34, 23.13], [-3.87, 3.15, 24.09], [-0.87, 6.73, 24.03], [-3.35, 0.32, 24.66], [-1.53, 3.96, 24.7], [-0.07, 3.6, 25.59], [-4.76, 6.75, 25.56], [-4.27, 5.04, 25.67], [-0.47, 1.88, 25.58], [-1.6, 6.71, 26.39], [-3.25, 2.72, 26.54], [-6.47, 4.71, 6.79], [-7.95, 1.26, 6.82], [-7.24, 1.04, 8.28], [-7.15, 4.5, 8.28], [-6.69, 2.76, 8.38], [-7.68, 6.22, 8.38], [-8.67, 4.08, 9.14], [-5.72, 0.62, 9.14], [-8.19, 1.33, 9.75], [-6.2, 4.8, 9.74], [-4.77, 4.33, 10.71], [-4.82, 0.87, 10.71], [-9.09, 6.07, 10.73], [-5.3, 2.61, 10.73], [-6.27, 0.45, 11.68], [-8.12, 3.91, 11.68], [-5.73, 4.59, 12.22], [-8.66, 1.13, 12.23], [-7.19, 0.71, 13.2], [-7.19, 4.18, 13.2], [-6.71, 2.44, 13.2], [-7.68, 5.91, 13.2], [-8.63, 3.77, 14.2], [-5.75, 0.31, 14.2], [-8.15, 0.98, 14.7], [-6.24, 4.44, 14.7], [-4.8, 4.03, 15.7], [-4.8, 0.57, 15.7], [-9.11, 5.76, 15.7], [-5.28, 2.3, 15.7], [-6.24, 0.16, 16.69], [-8.15, 3.63, 16.69], [-5.75, 4.3, 17.2], [-8.63, 0.83, 17.2], [-7.19, 0.43, 18.19], [-7.19, 3.89, 18.19], [-6.71, 2.16, 18.19], [-7.68, 5.62, 18.19], [-8.63, 3.48, 19.19], [-5.75, 0.02, 19.19], [-8.15, 0.69, 19.69], [-6.24, 4.15, 19.69], [-4.8, 3.75, 20.69], [-4.8, 0.29, 20.69], [-9.11, 5.48, 20.69], [-5.28, 2.02, 20.69], [-6.24, 6.8, 21.7], [-8.15, 3.33, 21.72], [-5.73, 4.0, 22.21], [-8.65, 0.55, 22.19], [-7.23, 0.13, 23.21], [-7.15, 3.59, 23.22], [-6.69, 1.85, 23.2], [-7.7, 5.31, 23.19], [-8.56, 3.23, 24.27], [-5.82, 6.49, 24.2], [-8.13, 0.44, 24.75], [-6.2, 3.78, 24.77], [-4.69, 3.26, 25.7], [-0.11, 0.11, 25.68], [-9.14, 5.29, 25.6], [-5.26, 1.55, 25.55], [-5.55, 6.57, 27.07], [-9.41, 3.58, 27.28], [-3.46, 6.45, 50.08], [-2.56, 1.66, 50.76], [-3.21, 2.65, 48.59], [-2.44, 4.97, 48.48], [-3.23, 6.14, 46.48], [-2.46, 1.53, 46.52], [-3.22, 2.66, 44.49], [-2.44, 4.97, 44.49], [-3.22, 6.12, 42.48], [-2.44, 1.51, 42.48], [-3.22, 2.66, 40.47], [-2.44, 4.97, 40.47], [-3.22, 6.12, 38.46], [-2.44, 1.51, 38.46], [-3.22, 2.66, 36.45], [-2.44, 4.97, 36.45], [-3.22, 6.12, 34.44], [-2.44, 1.51, 34.44], [-3.2, 2.65, 32.43], [-2.44, 4.97, 32.48], [-3.21, 6.09, 30.48], [-2.43, 1.47, 30.41], [-3.42, 2.96, 28.78], [-2.59, 5.15, 28.38], [-6.66, 4.15, 50.08], [-5.76, 6.28, 50.76], [-6.41, 0.34, 48.59], [-5.64, 2.66, 48.48], [-6.43, 3.83, 46.48], [-5.65, 6.15, 46.52], [-6.42, 0.35, 44.49], [-5.64, 2.66, 44.49], [-6.42, 3.81, 42.48], [-5.64, 6.12, 42.48], [-6.42, 0.35, 40.47], [-5.64, 2.66, 40.47], [-6.42, 3.81, 38.46], [-5.64, 6.12, 38.46], [-6.42, 0.35, 36.45], [-5.64, 2.66, 36.45], [-6.42, 3.81, 34.44], [-5.64, 6.12, 34.44], [-6.45, 0.4, 32.47], [-5.63, 2.71, 32.39], [-6.44, 3.9, 30.37], [-5.63, 6.19, 30.49], [-6.47, 0.59, 28.65], [-5.77, 2.89, 28.23], [-0.27, 1.84, 50.08], [-8.96, 3.97, 50.76], [-0.02, 4.95, 48.59], [-8.83, 0.35, 48.48], [-0.03, 1.52, 46.48], [-8.85, 3.84, 46.52], [-0.02, 4.97, 44.49], [-8.84, 0.35, 44.49], [-0.02, 1.5, 42.48], [-8.84, 3.82, 42.48], [-0.02, 4.97, 40.47], [-8.84, 0.35, 40.47], [-0.02, 1.5, 38.46], [-8.84, 3.82, 38.46], [-0.02, 4.97, 36.45], [-8.84, 0.35, 36.45], [-0.02, 1.5, 34.44], [-8.84, 3.82, 34.44], [-0.03, 4.96, 32.47], [-8.87, 0.36, 32.38], [-0.01, 1.43, 30.26], [-8.84, 3.74, 30.51], [-0.24, 5.05, 28.79], [-8.81, 0.26, 28.18]], "largest_force_eV_per_A": 0.076}, "notes_on_the_results": {"warnings": ["The joined cell has rearranged, moving an atom of F in AlF₃ by 1.5 Å, and another search could end elsewhere."]}, "run_times": ["structure search with the learned potential PET-MAD and D3 (200 atoms): 916 s on 16 vCPUs (AMD EPYC).", "r²SCAN+rVV10 potentials and edges of a bulk crystal in our DFT code, 2 runs (2 to 8 atoms): 9 s each on 16 vCPUs (AMD EPYC, Intel Xeon).", "HSE06 band edges of a bulk crystal in our DFT code, 2 runs (2 to 8 atoms): 10 to 11 s each on 16 vCPUs (Intel Xeon).", "r²SCAN+rVV10 relaxation of a slab in our DFT code, 7 runs (72 to 200 atoms): 77 to 838 s each on 16 vCPUs (AMD EPYC).", "r²SCAN+rVV10 single point of a slab in our DFT code, 7 runs (72 to 200 atoms): 54 to 268 s each on 16 vCPUs (AMD EPYC)."]}